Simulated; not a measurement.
{"series": "Diffusion of Si along grain boundaries of Mo (bcc)", "what_changes": "the boundary", "about": "These values are gathered from the members' own records, and the series may have further members that aren't given here. A pair of members is compared in the methods that have both. The methods disagree on it if two put it in opposite orders, each by more than any stated margin, and it's otherwise too close to tell if one is within that margin. Signs are counted likewise. A percentage is null where the mean size is within the margin. Agreement between methods doesn't show that they're right.", "quantities": [{"quantity": "activation energy in the easiest direction, in eV", "methods_and_checks": ["r²SCAN forms and saddles in the DFT code, from a learned potential's search, with the other methods as single points on those structures, scaled to their own lattices. They're at 0 K, with one defect in a small periodic cell. Each activation energy counts from the lowest state in its own cell, so a boundary that binds the mover can have a higher one than the crystal and still carry more. H, B, C, N and O were made to travel only as interstitials. This sort missed its lab check, of activation energies in metals. Differences between guests in one metal were off by 0.41 eV, or 148% of their measured size. Differences between metals' self-diffusion were off by 0.50 eV, or 54% of their measured size. Most guests' measurements are of the triple product, which includes segregation, and were compared with the route's top over the guest in the perfect crystal. The median of three of our higher-energy boundaries stood for a polycrystal. Each was taken in its easiest direction, though a real polycrystal needs the harder ones too."], "members": [{"member": "Σ3 (112)[1-10] symmetric tilt boundary", "r²SCAN": 3.91, "PBEsol": 3.82, "RPBE": 3.54}, {"member": "Σ3 (110) twist boundary", "r²SCAN": 3.76, "PBEsol": 3.7, "RPBE": 3.42}, {"member": "Σ5 (310)[001] symmetric tilt boundary", "note": "For Si as an interstitial, or on a site beside an interstitial Mo atom, at the boundary: at its highest point in either direction the two sides have sheared by 0.4 Å, which one defect couldn't do to a wide boundary, so that barrier may depend on the cell's width.", "r²SCAN": 2.3, "PBEsol": 2.06, "RPBE": 1.99}, {"member": "Σ13 (431)[-111] symmetric tilt boundary", "r²SCAN": 1.8, "PBEsol": 1.82, "RPBE": 1.64}, {"member": "Σ11 (332)[1-10] symmetric tilt boundary", "r²SCAN": 2.59, "PBEsol": 2.46, "RPBE": 2.29}, {"member": "Σ13 (510)[001] symmetric tilt boundary", "note": "For Si in place of Mo, with one Mo vacancy, at the boundary: in this narrow cell it can travel through its periodic image, by a closed row of displaced atoms or by leaving a part of itself behind, which is no lone defect's route. Such forms, and the hops whose proposed paths do so, were set aside. ", "r²SCAN": 2.57, "PBEsol": 2.45, "RPBE": 2.31}, {"member": "Σ7 (321)[-111] symmetric tilt boundary", "r²SCAN": 1.2, "PBEsol": 1.21, "RPBE": 1.05}, {"member": "Σ3 (111)[1-10] symmetric tilt boundary", "r²SCAN": 1.97, "PBEsol": 1.97, "RPBE": 1.81}, {"member": "Σ11 (113)[1-10] symmetric tilt boundary", "r²SCAN": 1.9, "PBEsol": 1.85, "RPBE": 1.72}, {"member": "Σ17 (530)[001] symmetric tilt boundary", "note": "For Si as an interstitial, or on a site beside an interstitial Mo atom, at the boundary: at its highest point along [001] the two sides have sheared by 0.4 Å, which one defect couldn't do to a wide boundary, so that barrier may depend on the cell's width.", "r²SCAN": 2.06, "PBEsol": 2.03, "RPBE": 1.82}, {"member": "Σ9 (114)[1-10] symmetric tilt boundary", "r²SCAN": 2.13, "PBEsol": 2.08, "RPBE": 1.91}, {"member": "Σ19 (116)[1-10] symmetric tilt boundary", "note": "For Si in place of Mo, with one Mo vacancy, at the boundary: in this narrow cell it can travel through its periodic image, by a closed row of displaced atoms or by leaving a part of itself behind, which is no lone defect's route. Such forms, and the hops whose proposed paths do so, were set aside. ", "r²SCAN": 1.53, "PBEsol": 1.51, "RPBE": 1.39}, {"member": "Σ5 (210)[001] symmetric tilt boundary", "note": "For Si as an interstitial, or on a site beside an interstitial Mo atom, at the boundary: in this narrow cell it can travel through its periodic image, by a closed row of displaced atoms or by leaving a part of itself behind, which is no lone defect's route. Such forms, and the hops whose proposed paths do so, were set aside. ", "r²SCAN": 2.48, "PBEsol": 2.42, "RPBE": 2.29}, {"member": "Σ9 (221)[1-10] symmetric tilt boundary", "note": "For Si as an interstitial, or on a site beside an interstitial Mo atom, at the boundary: its highest hop along [1-10] moves 4 atoms at once, by 7.7 Å in all, in a cell only 9.5 Å wide, so its barrier may depend on that width.", "r²SCAN": 2.13, "PBEsol": 2.03, "RPBE": 1.88}, {"member": "Σ5 (001) twist boundary", "r²SCAN": 2.35, "PBEsol": 2.5, "RPBE": 2.28}], "agreement": {"margin": 0.05, "all methods": {"on_each_member's_sign": {"agree": 15, "disagree": 0}, "on_each_pair's_order": {"agree": 90, "disagree": 1, "too_close_to_tell": 14}}, "PBEsol against r²SCAN": {"on_each_member's_sign": {"agree": 15, "disagree": 0}, "on_each_pair's_order": {"agree": 91, "disagree": 1, "too_close_to_tell": 13}, "mean_difference": -0.0513, "mean_absolute_difference_as_percent_of_the_mean_size": 3.3, "mean_absolute_difference_in_changes_between_members_as_percent_of_their_mean_size": 12.0}, "RPBE against r²SCAN": {"on_each_member's_sign": {"agree": 15, "disagree": 0}, "on_each_pair's_order": {"agree": 96, "disagree": 0, "too_close_to_tell": 9}, "mean_difference": -0.223, "mean_absolute_difference_as_percent_of_the_mean_size": 9.6, "mean_absolute_difference_in_changes_between_members_as_percent_of_their_mean_size": 12.5}}}, {"quantity": "segregation energy of the lowest state, in eV (negative where it's bound)", "methods_and_checks": ["r²SCAN forms and saddles in the DFT code, from a learned potential's search, with the other methods as single points on those structures, scaled to their own lattices. They're at 0 K, with one defect in a small periodic cell. Each activation energy counts from the lowest state in its own cell, so a boundary that binds the mover can have a higher one than the crystal and still carry more. H, B, C, N and O were made to travel only as interstitials. This sort missed its lab check, of activation energies in metals. Differences between guests in one metal were off by 0.41 eV, or 148% of their measured size. Differences between metals' self-diffusion were off by 0.50 eV, or 54% of their measured size. Most guests' measurements are of the triple product, which includes segregation, and were compared with the route's top over the guest in the perfect crystal. The median of three of our higher-energy boundaries stood for a polycrystal. Each was taken in its easiest direction, though a real polycrystal needs the harder ones too."], "members": [{"member": "Σ3 (112)[1-10] symmetric tilt boundary", "r²SCAN": -0.19, "PBEsol": -0.15, "RPBE": -0.18}, {"member": "Σ3 (110) twist boundary", "r²SCAN": -0.13, "PBEsol": -0.1, "RPBE": -0.13}, {"member": "Σ5 (310)[001] symmetric tilt boundary", "note": "For Si as an interstitial, or on a site beside an interstitial Mo atom, at the boundary: at its highest point in either direction the two sides have sheared by 0.4 Å, which one defect couldn't do to a wide boundary, so that barrier may depend on the cell's width.", "r²SCAN": -0.58, "PBEsol": -0.48, "RPBE": -0.53}, {"member": "Σ13 (431)[-111] symmetric tilt boundary", "r²SCAN": -0.76, "PBEsol": -0.69, "RPBE": -0.7}, {"member": "Σ11 (332)[1-10] symmetric tilt boundary", "r²SCAN": -0.68, "PBEsol": -0.51, "RPBE": -0.57}, {"member": "Σ13 (510)[001] symmetric tilt boundary", "note": "For Si in place of Mo, with one Mo vacancy, at the boundary: in this narrow cell it can travel through its periodic image, by a closed row of displaced atoms or by leaving a part of itself behind, which is no lone defect's route. Such forms, and the hops whose proposed paths do so, were set aside. ", "r²SCAN": -1.05, "PBEsol": -0.92, "RPBE": -0.99}, {"member": "Σ7 (321)[-111] symmetric tilt boundary", "r²SCAN": -1.01, "PBEsol": -0.92, "RPBE": -0.91}, {"member": "Σ3 (111)[1-10] symmetric tilt boundary", "r²SCAN": -0.96, "PBEsol": -0.81, "RPBE": -0.86}, {"member": "Σ11 (113)[1-10] symmetric tilt boundary", "r²SCAN": -1.39, "PBEsol": -1.24, "RPBE": -1.26}, {"member": "Σ17 (530)[001] symmetric tilt boundary", "note": "For Si as an interstitial, or on a site beside an interstitial Mo atom, at the boundary: at its highest point along [001] the two sides have sheared by 0.4 Å, which one defect couldn't do to a wide boundary, so that barrier may depend on the cell's width.", "r²SCAN": -0.63, "PBEsol": -0.52, "RPBE": -0.57}, {"member": "Σ9 (114)[1-10] symmetric tilt boundary", "r²SCAN": -1.31, "PBEsol": -1.2, "RPBE": -1.18}, {"member": "Σ19 (116)[1-10] symmetric tilt boundary", "note": "For Si in place of Mo, with one Mo vacancy, at the boundary: in this narrow cell it can travel through its periodic image, by a closed row of displaced atoms or by leaving a part of itself behind, which is no lone defect's route. Such forms, and the hops whose proposed paths do so, were set aside. ", "r²SCAN": -1.62, "PBEsol": -1.51, "RPBE": -1.49}, {"member": "Σ5 (210)[001] symmetric tilt boundary", "note": "For Si as an interstitial, or on a site beside an interstitial Mo atom, at the boundary: in this narrow cell it can travel through its periodic image, by a closed row of displaced atoms or by leaving a part of itself behind, which is no lone defect's route. Such forms, and the hops whose proposed paths do so, were set aside. ", "r²SCAN": -1.4, "PBEsol": -1.27, "RPBE": -1.35}, {"member": "Σ9 (221)[1-10] symmetric tilt boundary", "note": "For Si as an interstitial, or on a site beside an interstitial Mo atom, at the boundary: its highest hop along [1-10] moves 4 atoms at once, by 7.7 Å in all, in a cell only 9.5 Å wide, so its barrier may depend on that width.", "r²SCAN": -1.44, "PBEsol": -1.24, "RPBE": -1.29}, {"member": "Σ5 (001) twist boundary", "r²SCAN": -0.97, "PBEsol": -0.8, "RPBE": -0.87}], "agreement": {"margin": 0.05, "all methods": {"on_each_member's_sign": {"agree": 15, "disagree": 0}, "on_each_pair's_order": {"agree": 92, "disagree": 0, "too_close_to_tell": 13}}, "PBEsol against r²SCAN": {"on_each_member's_sign": {"agree": 15, "disagree": 0}, "on_each_pair's_order": {"agree": 92, "disagree": 0, "too_close_to_tell": 13}, "mean_difference": 0.117, "mean_absolute_difference_as_percent_of_the_mean_size": 12.5, "mean_absolute_difference_in_changes_between_members_as_percent_of_their_mean_size": 10.6}, "RPBE against r²SCAN": {"on_each_member's_sign": {"agree": 15, "disagree": 0}, "on_each_pair's_order": {"agree": 94, "disagree": 0, "too_close_to_tell": 11}, "mean_difference": 0.0827, "mean_absolute_difference_as_percent_of_the_mean_size": 8.8, "mean_absolute_difference_in_changes_between_members_as_percent_of_their_mean_size": 10.0}}}, {"quantity": "activation energy in the easiest direction less the perfect crystal's, in eV", "methods_and_checks": ["r²SCAN forms and saddles in the DFT code, from a learned potential's search, with the other methods as single points on those structures, scaled to their own lattices. They're at 0 K, with one defect in a small periodic cell. Each activation energy counts from the lowest state in its own cell, so a boundary that binds the mover can have a higher one than the crystal and still carry more. H, B, C, N and O were made to travel only as interstitials. This sort missed its lab check, of activation energies in metals. Differences between guests in one metal were off by 0.41 eV, or 148% of their measured size. Differences between metals' self-diffusion were off by 0.50 eV, or 54% of their measured size. Most guests' measurements are of the triple product, which includes segregation, and were compared with the route's top over the guest in the perfect crystal. The median of three of our higher-energy boundaries stood for a polycrystal. Each was taken in its easiest direction, though a real polycrystal needs the harder ones too."], "members": [{"member": "Σ3 (112)[1-10] symmetric tilt boundary", "r²SCAN": -0.33, "PBEsol": -0.26, "RPBE": -0.24}, {"member": "Σ3 (110) twist boundary", "r²SCAN": -0.48, "PBEsol": -0.38, "RPBE": -0.36}, {"member": "Σ5 (310)[001] symmetric tilt boundary", "note": "For Si as an interstitial, or on a site beside an interstitial Mo atom, at the boundary: at its highest point in either direction the two sides have sheared by 0.4 Å, which one defect couldn't do to a wide boundary, so that barrier may depend on the cell's width.", "r²SCAN": -1.94, "PBEsol": -2.01, "RPBE": -1.79}, {"member": "Σ13 (431)[-111] symmetric tilt boundary", "r²SCAN": -2.44, "PBEsol": -2.25, "RPBE": -2.15}, {"member": "Σ11 (332)[1-10] symmetric tilt boundary", "r²SCAN": -1.65, "PBEsol": -1.61, "RPBE": -1.5}, {"member": "Σ13 (510)[001] symmetric tilt boundary", "note": "For Si in place of Mo, with one Mo vacancy, at the boundary: in this narrow cell it can travel through its periodic image, by a closed row of displaced atoms or by leaving a part of itself behind, which is no lone defect's route. Such forms, and the hops whose proposed paths do so, were set aside. ", "r²SCAN": -1.66, "PBEsol": -1.62, "RPBE": -1.47}, {"member": "Σ7 (321)[-111] symmetric tilt boundary", "r²SCAN": -3.04, "PBEsol": -2.86, "RPBE": -2.74}, {"member": "Σ3 (111)[1-10] symmetric tilt boundary", "r²SCAN": -2.27, "PBEsol": -2.1, "RPBE": -1.98}, {"member": "Σ11 (113)[1-10] symmetric tilt boundary", "r²SCAN": -2.34, "PBEsol": -2.22, "RPBE": -2.06}, {"member": "Σ17 (530)[001] symmetric tilt boundary", "note": "For Si as an interstitial, or on a site beside an interstitial Mo atom, at the boundary: at its highest point along [001] the two sides have sheared by 0.4 Å, which one defect couldn't do to a wide boundary, so that barrier may depend on the cell's width.", "r²SCAN": -2.18, "PBEsol": -2.04, "RPBE": -1.97}, {"member": "Σ9 (114)[1-10] symmetric tilt boundary", "r²SCAN": -2.1, "PBEsol": -2.0, "RPBE": -1.87}, {"member": "Σ19 (116)[1-10] symmetric tilt boundary", "note": "For Si in place of Mo, with one Mo vacancy, at the boundary: in this narrow cell it can travel through its periodic image, by a closed row of displaced atoms or by leaving a part of itself behind, which is no lone defect's route. Such forms, and the hops whose proposed paths do so, were set aside. ", "r²SCAN": -2.71, "PBEsol": -2.56, "RPBE": -2.4}, {"member": "Σ5 (210)[001] symmetric tilt boundary", "note": "For Si as an interstitial, or on a site beside an interstitial Mo atom, at the boundary: in this narrow cell it can travel through its periodic image, by a closed row of displaced atoms or by leaving a part of itself behind, which is no lone defect's route. Such forms, and the hops whose proposed paths do so, were set aside. ", "r²SCAN": -1.76, "PBEsol": -1.65, "RPBE": -1.49}, {"member": "Σ9 (221)[1-10] symmetric tilt boundary", "note": "For Si as an interstitial, or on a site beside an interstitial Mo atom, at the boundary: its highest hop along [1-10] moves 4 atoms at once, by 7.7 Å in all, in a cell only 9.5 Å wide, so its barrier may depend on that width.", "r²SCAN": -2.11, "PBEsol": -2.05, "RPBE": -1.91}, {"member": "Σ5 (001) twist boundary", "r²SCAN": -1.89, "PBEsol": -1.57, "RPBE": -1.51}], "agreement": {"margin": 0.05, "all methods": {"on_each_member's_sign": {"agree": 15, "disagree": 0}, "on_each_pair's_order": {"agree": 89, "disagree": 1, "too_close_to_tell": 15}}, "PBEsol against r²SCAN": {"on_each_member's_sign": {"agree": 15, "disagree": 0}, "on_each_pair's_order": {"agree": 90, "disagree": 1, "too_close_to_tell": 14}, "mean_difference": 0.115, "mean_absolute_difference_as_percent_of_the_mean_size": 6.4, "mean_absolute_difference_in_changes_between_members_as_percent_of_their_mean_size": 12.4}, "RPBE against r²SCAN": {"on_each_member's_sign": {"agree": 15, "disagree": 0}, "on_each_pair's_order": {"agree": 96, "disagree": 0, "too_close_to_tell": 9}, "mean_difference": 0.231, "mean_absolute_difference_as_percent_of_the_mean_size": 12.0, "mean_absolute_difference_in_changes_between_members_as_percent_of_their_mean_size": 12.1}}}, {"quantity": "activation energy of that mover's dilute flux in the easiest direction less the perfect crystal's, in eV (with the segregation energy counted)", "methods_and_checks": ["r²SCAN forms and saddles in the DFT code, from a learned potential's search, with the other methods as single points on those structures, scaled to their own lattices. They're at 0 K, with one defect in a small periodic cell. Each activation energy counts from the lowest state in its own cell, so a boundary that binds the mover can have a higher one than the crystal and still carry more. H, B, C, N and O were made to travel only as interstitials. This sort missed its lab check, of activation energies in metals. Differences between guests in one metal were off by 0.41 eV, or 148% of their measured size. Differences between metals' self-diffusion were off by 0.50 eV, or 54% of their measured size. Most guests' measurements are of the triple product, which includes segregation, and were compared with the route's top over the guest in the perfect crystal. The median of three of our higher-energy boundaries stood for a polycrystal. Each was taken in its easiest direction, though a real polycrystal needs the harder ones too."], "members": [{"member": "Σ3 (112)[1-10] symmetric tilt boundary", "r²SCAN": -0.52, "PBEsol": -0.4, "RPBE": -0.42}, {"member": "Σ3 (110) twist boundary", "r²SCAN": -0.61, "PBEsol": -0.48, "RPBE": -0.49}, {"member": "Σ5 (310)[001] symmetric tilt boundary", "note": "For Si as an interstitial, or on a site beside an interstitial Mo atom, at the boundary: at its highest point in either direction the two sides have sheared by 0.4 Å, which one defect couldn't do to a wide boundary, so that barrier may depend on the cell's width.", "r²SCAN": -2.51, "PBEsol": -2.49, "RPBE": -2.32}, {"member": "Σ13 (431)[-111] symmetric tilt boundary", "r²SCAN": -3.2, "PBEsol": -2.94, "RPBE": -2.85}, {"member": "Σ11 (332)[1-10] symmetric tilt boundary", "r²SCAN": -2.33, "PBEsol": -2.12, "RPBE": -2.07}, {"member": "Σ13 (510)[001] symmetric tilt boundary", "note": "For Si in place of Mo, with one Mo vacancy, at the boundary: in this narrow cell it can travel through its periodic image, by a closed row of displaced atoms or by leaving a part of itself behind, which is no lone defect's route. Such forms, and the hops whose proposed paths do so, were set aside. ", "r²SCAN": -2.72, "PBEsol": -2.54, "RPBE": -2.46}, {"member": "Σ7 (321)[-111] symmetric tilt boundary", "r²SCAN": -4.05, "PBEsol": -3.79, "RPBE": -3.65}, {"member": "Σ3 (111)[1-10] symmetric tilt boundary", "r²SCAN": -3.23, "PBEsol": -2.91, "RPBE": -2.84}, {"member": "Σ11 (113)[1-10] symmetric tilt boundary", "r²SCAN": -3.73, "PBEsol": -3.46, "RPBE": -3.32}, {"member": "Σ17 (530)[001] symmetric tilt boundary", "note": "For Si as an interstitial, or on a site beside an interstitial Mo atom, at the boundary: at its highest point along [001] the two sides have sheared by 0.4 Å, which one defect couldn't do to a wide boundary, so that barrier may depend on the cell's width.", "r²SCAN": -2.81, "PBEsol": -2.56, "RPBE": -2.54}, {"member": "Σ9 (114)[1-10] symmetric tilt boundary", "r²SCAN": -3.42, "PBEsol": -3.2, "RPBE": -3.05}, {"member": "Σ19 (116)[1-10] symmetric tilt boundary", "note": "For Si in place of Mo, with one Mo vacancy, at the boundary: in this narrow cell it can travel through its periodic image, by a closed row of displaced atoms or by leaving a part of itself behind, which is no lone defect's route. Such forms, and the hops whose proposed paths do so, were set aside. ", "r²SCAN": -4.33, "PBEsol": -4.08, "RPBE": -3.88}, {"member": "Σ5 (210)[001] symmetric tilt boundary", "note": "For Si as an interstitial, or on a site beside an interstitial Mo atom, at the boundary: in this narrow cell it can travel through its periodic image, by a closed row of displaced atoms or by leaving a part of itself behind, which is no lone defect's route. Such forms, and the hops whose proposed paths do so, were set aside. ", "r²SCAN": -3.16, "PBEsol": -2.92, "RPBE": -2.84}, {"member": "Σ9 (221)[1-10] symmetric tilt boundary", "note": "For Si as an interstitial, or on a site beside an interstitial Mo atom, at the boundary: its highest hop along [1-10] moves 4 atoms at once, by 7.7 Å in all, in a cell only 9.5 Å wide, so its barrier may depend on that width.", "r²SCAN": -3.54, "PBEsol": -3.28, "RPBE": -3.2}, {"member": "Σ5 (001) twist boundary", "r²SCAN": -2.85, "PBEsol": -2.37, "RPBE": -2.38}], "agreement": {"margin": 0.05, "all methods": {"on_each_member's_sign": {"agree": 15, "disagree": 0}, "on_each_pair's_order": {"agree": 97, "disagree": 2, "too_close_to_tell": 6}}, "PBEsol against r²SCAN": {"on_each_member's_sign": {"agree": 15, "disagree": 0}, "on_each_pair's_order": {"agree": 97, "disagree": 2, "too_close_to_tell": 6}, "mean_difference": 0.231, "mean_absolute_difference_as_percent_of_the_mean_size": 8.1, "mean_absolute_difference_in_changes_between_members_as_percent_of_their_mean_size": 9.2}, "RPBE against r²SCAN": {"on_each_member's_sign": {"agree": 15, "disagree": 0}, "on_each_pair's_order": {"agree": 100, "disagree": 1, "too_close_to_tell": 4}, "mean_difference": 0.313, "mean_absolute_difference_as_percent_of_the_mean_size": 10.9, "mean_absolute_difference_in_changes_between_members_as_percent_of_their_mean_size": 11.1}}}]}